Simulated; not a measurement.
{"material": "P4/nmm Bi₂OS₂(001) on P6₃/mmc WSe₂(0001)", "family": "junctions of semiconductors and insulators", "design": {"substrate": "WSe2", "film": "Bi2OS2", "fit": 1}, "method": "One abrupt interface between two stoichiometric slabs in vacuum, at 0 K, with the film strained to the substrate. Indices are on the axes of each space group's standard setting. Each crystal was relaxed beforehand in r²SCAN+rVV10 in VASP. The learned potential PET-MAD ranked its faces and endings, and with D3 chose the arrangement, and but for magnetic metals and some other magnets set the film's thinning and inner displacements and each slab's far face, which DFT holds as they are. r²SCAN+rVV10 in our DFT code (PAW, 480 eV, dipole correction) relaxed up to 6 Å on each side of the interface, and the same atoms of each slab alone, for up to three pairs of endings. The values are those of the pair with the highest work of separation less the cost of its two cuts, which is the potential's less what the bare slabs gain in DFT. Band edges are those of the unstrained bulk crystals in HSE06, plus any spin–orbit shift, lined up by the atoms' potentials in each slab's middle, and followed to the interface along any field there. The spin–orbit shifts of Bi₂OS₂ are HSE06's own, on that build. They're how far the whole zone's edges move, against the mean potential, when the coupling is turned on. The spin–orbit shifts of WSe₂ are from r²SCAN in VASP.", "check_against_measurements": {"summary": "The valence offsets were compared with published measurements on 103 pairs, whatever face was measured, and the conduction offsets on 40, many of them derived from measured gaps. They were 0.91 and 0.93 eV off (root mean square). Half of the valence offsets were within 0.38 eV, but 19 missed by over 1 eV, and the worst by 3.9 eV. Sorted afterwards, those with a face that is said to be made neutral by a partly filled plane, or with a warning of a field, did no better than predicting no change, and those with a gap of over 6 eV were about 1.2 eV off. The work and the dipole are unchecked. About a fifth of the library was added after this comparison: most of its magnets, ordered alloys and semimetals, every crystal of over 24 atoms, and those with Pr, Nd or a noble gas.", "properties": {"valence offset": {"bar": "missed, with a mean error in a change of 0.92 eV, against a bar of 0.35 and 1.76 for predicting no change", "least_change_taken_as_resolved": "0.95 eV"}, "conduction offset": {"bar": "missed, with a mean error in a change of 0.70 eV, against a bar of 0.35 and 1.42 for predicting no change", "least_change_taken_as_resolved": "0.95 eV"}}}, "warnings": ["Nothing tests how far the two crystals would react in time, or whether this interface could be grown. Other faces, endings or oxygen contents can give very different values."], "caution": "Some of these results are doubtful; see the notes after them.", "substrate": {"formula": "WSe2", "space_group": "P6_3/mmc", "lattice_lengths_A": [3.299, 3.299, 13.083], "face": "(0001)", "cells_in_the_ending": 1, "outer_planes_before_relaxing": "Se, W at 1.7 Å", "on_the_relaxed_bare_face": "each element's outermost atom lies at a depth of 0.0 Å for Se and 1.7 Å for W", "hse06_gap_eV": 1.4, "r2scan_rvv10_gap_without_spin_orbit_coupling_eV": 1.12, "spin_orbit_coupling_included": true, "bare_ionisation_energy_eV": 5.12, "bare_electron_affinity_eV": 3.72}, "film": {"formula": "Bi2OS2", "space_group": "P4/nmm", "lattice_lengths_A": [3.951, 3.951, 13.92], "face": "(001)", "cells_in_the_ending": 1, "outer_planes_before_relaxing": "S, Bi at 0.4 Å, S at 2.9 Å", "on_the_relaxed_bare_face": "each element's outermost atom lies at a depth of 0.0 Å for S, 0.4 Å for Bi and 5.4 Å for O", "note": "The lattice lengths are the unstrained crystal's, and the bare levels the strained film's.", "hse06_gap_eV": 0.66, "r2scan_rvv10_gap_without_spin_orbit_coupling_eV": 1.16, "spin_orbit_coupling_included": true, "bare_ionisation_energy_eV": 5.43, "bare_electron_affinity_eV": 4.77}, "fit": "3 cells of Bi₂OS₂(001) on 5 of WSe₂(0001), with [110] along [1-100], in 47.1 Å² and 120 atoms; the film is strained by +2.3% and −1.6% in the plane and +0.0% along its normal", "values": {"valence_offset_eV": -0.25, "conduction_offset_eV": -0.99, "work_of_separation_J_per_m2": 0.36, "shortest_distance_across_A": 3.66, "interface_dipole_eV": 0.06, "alignment": "staggered (type II), with the lower conduction edge in Bi₂OS₂ and the higher valence edge in WSe₂"}, "standard_errors": {}, "definitions": {"valence_offset_eV": "The film's valence edge less the substrate's.", "conduction_offset_eV": "The film's conduction edge less the substrate's.", "work_of_separation_J_per_m2": "The energy to part the interface into two relaxed slabs, with the film still strained.", "shortest_distance_across_A": "The shortest distance between an atom of the substrate and one of the film.", "interface_dipole_eV": "How far joining raises the film's levels against the substrate's, from where a common vacuum level puts them."}, "search": ["the learned potential PET-MAD, with D3's dispersion, relaxed 32 placings, and has a work of separation of 0.37 J/m² for this one", "WSe₂ ends, before relaxing and in one cell of its face, in Se, W at 1.7 Å", "Bi₂OS₂ ends, before relaxing and in one cell of its face, in S, Bi at 0.4 Å, S at 2.9 Å"], "other_endings": [], "bonding": "shortest distance across 3.66 Å (S–Se, the film's atom first); contacts within 1.17 times their covalent radii and 0.7 Å of both atoms' shortest: none", "structure": {"cell_A": [[0.0, 5.715, 0.0], [-8.248, -2.857, 0.0], [0.0, 0.0, 64.8]], "symbols": "Se W Se Se W Se Se W Se Se W Se Se W Se Se W Se Se W Se Se W Se Se W Se Se W Se Se W Se Se W Se Se W Se Se W Se Se W Se Se W Se Se W Se Se W Se Se W Se Se W Se S Bi S Bi O O Bi S Bi S S Bi S Bi O O Bi S Bi S S Bi S Bi O O Bi S Bi S S Bi S Bi O O Bi S Bi S S Bi S Bi O O Bi S Bi S S Bi S Bi O O Bi S Bi S", "substrate_atoms": 60, "positions_from_the_learned_potential_A": [[-4.94, 0.95, 6.8], [-6.59, 1.9, 8.46], [-4.95, 0.95, 10.12], [-6.6, 1.9, 13.44], [-4.95, 0.95, 15.11], [-6.6, 1.9, 16.77], [-4.95, 0.95, 19.98], [-6.6, 1.9, 21.65], [-4.95, 0.95, 23.32], [-6.59, 1.89, 26.63], [-4.94, 0.94, 28.29], [-6.59, 1.89, 29.95], [-1.64, 0.95, 6.8], [-3.3, 1.9, 8.46], [-1.65, 0.95, 10.12], [-3.3, 1.9, 13.44], [-1.65, 0.95, 15.11], [-3.3, 1.9, 16.77], [-1.65, 0.95, 19.98], [-3.3, 1.9, 21.65], [-1.65, 0.95, 23.32], [-3.29, 1.88, 26.62], [-1.64, 0.93, 28.29], [-3.29, 1.88, 29.95], [-3.29, 3.8, 6.8], [-4.95, -0.96, 8.46], [-3.3, 3.8, 10.12], [-4.95, -0.95, 13.44], [-3.3, 3.81, 15.11], [-4.95, -0.95, 16.77], [-3.3, 3.81, 19.98], [-4.95, -0.95, 21.65], [-3.3, 3.81, 23.32], [-4.94, -0.97, 26.63], [-3.29, 3.79, 28.29], [-4.94, -0.97, 29.95], [-6.59, -1.91, 6.8], [-8.24, -0.96, 8.46], [-6.59, -1.91, 10.12], [-0.0, 1.9, 13.44], [-6.6, -1.9, 15.11], [-0.0, 1.9, 16.77], [-6.6, -1.9, 19.98], [-0.0, 1.9, 21.65], [-6.6, -1.9, 23.32], [-8.24, -0.98, 26.62], [-6.59, -1.92, 28.29], [-8.25, -0.98, 29.95], [-8.24, 0.95, 6.8], [-1.65, 4.76, 8.46], [-8.24, 0.95, 10.12], [-1.65, 4.76, 13.44], [-0.0, 3.81, 15.11], [-1.65, 4.76, 16.77], [-0.0, 3.81, 19.98], [-1.65, 4.76, 21.65], [-0.0, 3.81, 23.32], [-1.64, 4.74, 26.63], [-8.24, 0.93, 28.29], [-1.64, 4.73, 29.95], [-4.78, 0.26, 58.0], [-7.54, 0.24, 57.67], [-7.53, 0.24, 55.18], [-4.78, 0.24, 53.85], [-6.16, -1.19, 52.6], [-6.16, 1.67, 52.6], [-7.53, 0.24, 51.35], [-4.78, 0.24, 50.0], [-4.78, 0.24, 47.49], [-7.53, 0.25, 47.13], [-4.78, 0.24, 44.16], [-7.53, 0.24, 43.79], [-7.53, 0.24, 41.29], [-4.78, 0.24, 39.94], [-6.16, -1.19, 38.68], [-6.16, 1.67, 38.68], [-7.53, 0.24, 37.44], [-4.78, 0.24, 36.11], [-4.79, 0.19, 33.63], [-7.53, 0.36, 33.33], [-2.03, 3.12, 58.0], [-4.79, 3.1, 57.67], [-4.78, 3.1, 55.18], [-2.03, 3.1, 53.85], [-3.41, 1.67, 52.6], [-3.41, 4.53, 52.6], [-4.78, 3.1, 51.35], [-2.03, 3.1, 50.0], [-2.03, 3.1, 47.49], [-4.78, 3.1, 47.13], [-2.04, 3.1, 44.16], [-4.78, 3.1, 43.79], [-4.78, 3.1, 41.29], [-2.03, 3.1, 39.94], [-3.41, 1.67, 38.68], [-3.41, 4.53, 38.68], [-4.78, 3.1, 37.44], [-2.03, 3.1, 36.11], [-2.05, 3.04, 33.62], [-4.78, 3.19, 33.33], [-7.53, -2.59, 58.0], [-2.04, 0.24, 57.67], [-2.04, 0.24, 55.18], [-7.53, 3.1, 53.85], [-0.66, 4.53, 52.6], [-0.66, 1.67, 52.6], [-2.03, 0.24, 51.35], [-7.53, 3.1, 50.0], [-7.53, 3.1, 47.49], [-2.03, 0.25, 47.13], [-7.53, 3.1, 44.16], [-2.04, 0.24, 43.79], [-2.03, 0.24, 41.29], [-7.53, 3.1, 39.94], [-0.66, 4.53, 38.68], [-0.66, 1.67, 38.68], [-2.03, 0.24, 37.44], [-7.53, 3.1, 36.11], [-7.54, 3.05, 33.62], [-2.04, 0.37, 33.34]], "relaxed_positions_A": [[-4.94, 0.95, 6.8], [-6.59, 1.9, 8.46], [-4.95, 0.95, 10.12], [-6.6, 1.9, 13.44], [-4.95, 0.95, 15.11], [-6.6, 1.9, 16.77], [-4.95, 0.95, 19.98], [-6.6, 1.9, 21.65], [-4.95, 0.95, 23.32], [-6.59, 1.88, 26.61], [-4.94, 0.93, 28.28], [-6.59, 1.88, 29.95], [-1.64, 0.95, 6.8], [-3.3, 1.9, 8.46], [-1.65, 0.95, 10.12], [-3.3, 1.9, 13.44], [-1.65, 0.95, 15.11], [-3.3, 1.9, 16.77], [-1.65, 0.95, 19.98], [-3.3, 1.9, 21.65], [-1.65, 0.95, 23.32], [-3.29, 1.88, 26.61], [-1.64, 0.92, 28.28], [-3.29, 1.88, 29.95], [-3.29, 3.8, 6.8], [-4.95, -0.96, 8.46], [-3.3, 3.8, 10.12], [-4.95, -0.95, 13.44], [-3.3, 3.81, 15.11], [-4.95, -0.95, 16.77], [-3.3, 3.81, 19.98], [-4.95, -0.95, 21.65], [-3.3, 3.81, 23.32], [-4.94, -0.97, 26.61], [-3.29, 3.78, 28.28], [-4.94, -0.97, 29.94], [-6.59, -1.91, 6.8], [-8.24, -0.96, 8.46], [-6.59, -1.91, 10.12], [0.0, 1.9, 13.44], [-6.6, -1.9, 15.11], [0.0, 1.9, 16.77], [-6.6, -1.9, 19.98], [0.0, 1.9, 21.65], [-6.6, -1.9, 23.32], [-8.24, -0.98, 26.61], [-6.59, -1.93, 28.28], [-8.25, -0.98, 29.95], [-8.24, 0.95, 6.8], [-1.65, 4.76, 8.46], [-8.24, 0.95, 10.12], [-1.65, 4.76, 13.44], [0.0, 3.81, 15.11], [-1.65, 4.76, 16.77], [0.0, 3.81, 19.98], [-1.65, 4.76, 21.65], [0.0, 3.81, 23.32], [-1.64, 4.73, 26.61], [-8.24, 0.92, 28.28], [-1.64, 4.73, 29.95], [-4.78, 0.28, 57.98], [-7.55, 0.25, 57.65], [-7.54, 0.26, 55.16], [-4.78, 0.26, 53.84], [-6.16, -1.17, 52.58], [-6.16, 1.69, 52.58], [-7.53, 0.26, 51.34], [-4.78, 0.26, 49.98], [-4.78, 0.26, 47.48], [-7.53, 0.26, 47.11], [-4.79, 0.26, 44.14], [-7.54, 0.26, 43.78], [-7.53, 0.26, 41.27], [-4.78, 0.26, 39.92], [-6.16, -1.17, 38.67], [-6.16, 1.69, 38.67], [-7.53, 0.26, 37.42], [-4.79, 0.25, 36.08], [-4.79, 0.2, 33.6], [-7.53, 0.38, 33.32], [-2.03, 3.13, 57.98], [-4.8, 3.11, 57.65], [-4.79, 3.11, 55.16], [-2.03, 3.12, 53.84], [-3.41, 1.68, 52.58], [-3.41, 4.54, 52.58], [-4.79, 3.12, 51.34], [-2.04, 3.12, 49.98], [-2.03, 3.11, 47.48], [-4.78, 3.12, 47.11], [-2.04, 3.11, 44.14], [-4.79, 3.11, 43.78], [-4.78, 3.11, 41.27], [-2.03, 3.12, 39.92], [-3.41, 1.68, 38.67], [-3.41, 4.54, 38.67], [-4.79, 3.12, 37.42], [-2.04, 3.11, 36.09], [-2.04, 3.05, 33.6], [-4.78, 3.21, 33.31], [-7.53, -2.58, 57.98], [-2.05, 0.25, 57.65], [-2.04, 0.26, 55.16], [-7.53, 3.12, 53.84], [-0.66, 4.54, 52.58], [-0.66, 1.69, 52.58], [-2.04, 0.26, 51.34], [-7.53, 3.12, 49.98], [-7.53, 3.11, 47.48], [-2.03, 0.26, 47.11], [-7.54, 3.11, 44.14], [-2.04, 0.26, 43.78], [-2.04, 0.26, 41.27], [-7.53, 3.12, 39.92], [-0.66, 4.54, 38.67], [-0.66, 1.69, 38.67], [-2.04, 0.26, 37.42], [-7.53, 3.11, 36.08], [-7.54, 3.05, 33.6], [-2.04, 0.39, 33.31]], "largest_force_eV_per_A": 0.014}, "notes_on_the_results": {"warnings": ["The comparison with measurements had no search of the whole zone, and took every spin–orbit shift from r²SCAN, so it doesn't test how the edges of Bi₂OS₂ are found here."]}, "run_times": ["structure search with the learned potential PET-MAD and D3 (120 atoms): 130 s on 16 vCPUs (AMD EPYC).", "r²SCAN+rVV10 potentials and edges of a bulk crystal in our DFT code, 2 runs (6 to 10 atoms): 5 to 6 s each on 16 vCPUs (AMD EPYC).", "HSE06 band edges of a bulk crystal in our DFT code, 2 runs (6 to 10 atoms): 9 to 15 s each on 16 vCPUs (AMD EPYC).", "r²SCAN+rVV10 relaxation of a slab in our DFT code, 3 runs (60 to 120 atoms): 33 to 249 s each on 16 vCPUs (AMD EPYC).", "r²SCAN+rVV10 single point of a slab in our DFT code, 3 runs (60 to 120 atoms): 45 to 264 s each on 16 vCPUs (AMD EPYC, Intel Xeon).", "HSE06 band edges of WSe₂, at listed points and over the zone, in our DFT code (6 atoms): 14 s on 16 vCPUs (AMD EPYC).", "HSE06 band edges of Bi₂OS₂, at listed points and over the zone, in our DFT code (10 atoms): 23 s on 16 vCPUs (Intel Xeon).", "HSE06 band edges of Bi₂OS₂ over the zone, without and with spin–orbit coupling, each started from r²SCAN, in our DFT code (10 atoms): 63 s on 16 vCPUs (Intel Xeon)."]}